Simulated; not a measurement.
{"property": "nucleation of a metal on a surface: a small cluster, flat against heaped", "metal": "W", "atoms": 5, "substrate": "bare C54-TiSi₂(001)", "series": ["W clusters on bare C54-TiSi₂(001), by the number of atoms", "Clusters of 5 atoms on bare C54-TiSi₂(001), by the metal", "Clusters of 5 W atoms, by the substrate"], "slab": "The slab was cut from the bulk crystal, with 4 atomic layers. The lowest 2 are held at the bulk's places. Its cell has 96 atoms. This four-layer slab takes a slight (2×1) distortion, which is calculated and not a measured one. This clean face is only metastable. ", "method": "Plane-wave PAW DFT, with a dipole correction, a 3×3 k-mesh and 0.15 eV of Gaussian smearing, from which the energies are extrapolated to none. r²SCAN+rVV10 (cutoff 450 eV) chose the structures. RPBE (420 eV) and PBEsol (420 eV) relaxed those again wherever they give a value, with no wider search. All are on r²SCAN+rVV10's lattice. In the DFT code each final energy had a search for lower electronic states with collinear spins, which doesn't try every magnetic order. There is no spin–orbit, zero-point or thermal term, and no vibrations were calculated. The free atom is in each method's lowest state, which needn't be the real atom's.", "search": "The learned potentials PET-MAD-S v1.6.0 and PET-OMat-S v1.0.0 (with D3) and a third one relaxed 470 random, grown and altered starts, and any that split or came within 4.3 Å of its periodic image was dropped. r²SCAN+rVV10 at 450 eV on a 2×2 k-mesh shifted off Γ began to relax 24 of their low structures, and went on with 4, of which 3 had the full settings. A potential also chose some of the relaxations' steps, but every structure here ends on DFT's own forces (at most 0.06 eV/Å, or 0.08 in the other relaxed methods).", "definitions": "A cluster is heaped if an atom sits on top of others, or stands over 1.2 Å above one and clearly further from the slab, so an upright one counts. Any other is called flat, and can be tilted, puckered or even three-dimensional. Either may be a saddle. One under which a bond of the slab has parted counts apart, as reacted. Reactions, alloying and defects weren't searched for. But for their difference, the energies are of the lower of flat and heaped, and a positive binding is a gain.", "known_errors": "This method missed our own marks against measurements. In r²SCAN+rVV10, dimers' binding on metals had a median error of 47% (0.09 eV; always guessing the measured median gives 34%), too strong in 6 of 14, with the right sign in 10 of 11 changes over 0.1 eV. Lone atoms' binding, nearly all on metals, had a median error of 26% (0.53 eV; always guessing the measured median gives 15%), too strong in 21 of 26, with the right sign in 48 of 62 changes over 0.1 eV. Whether the flat cluster of six is the lower gave the observed wetting in 50 of 59 pairs, and wrongly said 'wets' in 9 and 'does not wet' in 0, while guessing that metals alone are wetted gets 50. No nitride, silica or passivated face was among these. A search of twice the effort from another seed, on 25 random pairs of this sort, ended over 0.1 eV lower for 8 of 129 structures and as much higher for 1 (by at most 1.2 eV, or 11% of that one's binding against free atoms). It found 6 forms that the first hadn't, and missed 3. With a denser mesh (and a metal one layer thicker) or a wider sheet, the binding per atom of 12 clusters of four against free atoms moved by at most 0.09 eV (2%). Heaped less flat moved by at most 0.11 eV (10% of its mean size), but for one case whose new search missed the lowest heap, by 2.0 eV.", "doubts": ["Some of these results are doubtful; see the notes after them."], "energies_eV": {"heaped less flat, for the whole cluster (positive if flat is lower)": {"r²SCAN+rVV10": -0.35, "RPBE": -0.55, "PBEsol": -0.46}, "binding per atom, against lone adatoms": {"r²SCAN+rVV10": 1.42, "RPBE": 1.33, "PBEsol": 1.42}, "binding of the last atom, against a lone adatom": {"r²SCAN+rVV10": 1.59, "RPBE": 1.57, "PBEsol": 1.62}, "energy per atom over the bulk metal": {"r²SCAN+rVV10": 1.85, "RPBE": 1.57, "PBEsol": 1.71}, "binding per atom, against free atoms": {"r²SCAN+rVV10": 6.5, "RPBE": 6.09, "PBEsol": 7.44}, "binding against two clusters, of 3 and 2 atoms": {"r²SCAN+rVV10": 2.56, "RPBE": 2.38, "PBEsol": 2.49}}, "agreement_on_the_sign": {"heaped less flat, for the whole cluster (positive if flat is lower)": "all 3 methods agree", "binding per atom, against lone adatoms": "all 3 methods agree"}, "reacted_over_the_lowest_intact_in_r²SCAN+rVV10_eV": -3.41, "structures_in_r²SCAN+rVV10": {"surface_cell_ang": [[12.55, 0.0], [-1.76, 12.49]], "flat": {"shape": "planar", "raised_atoms": 0, "distances_between_neighbours_ang": [2.49, 2.51, 2.52, 2.53, 2.73, 2.98, 3.08], "each_atom's_nearest_in_the_slab_ang": ["Si 2.45, Si 2.57, Ti 2.58", "Si 2.41, Si 2.72, Ti 2.73", "Si 2.50, Si 2.52, Ti 2.53", "Si 2.45, Si 2.62, Ti 2.73", "Si 2.39, Ti 2.43, Si 2.47, Si 2.68"], "heights_over_the_clean_slab's_highest_atom_but_H_ang": [1.86, 1.96, 1.74, 1.88, 1.45], "largest_move_of_a_slab_atom_but_H_ang": 0.63, "bader_charge_e": -0.71, "atoms'_Hirshfeld_moments_muB": [0.1, 0.0, 0.0, 0.3, 0.5], "moment_of_the_cell_muB": 1.0, "work_function_eV": 4.16, "binding_within_the_cluster_lifted_off_and_frozen_eV": 14.11, "binding_of_that_frozen_cluster_to_the_slab_eV": 18.06, "distance_to_its_periodic_image_ang": 7.5, "atoms_from_its_middle_ang": ["W -2.46 0.49 0.09", "W -1.31 -1.74 0.18", "W 1.14 -1.18 -0.04", "W -0.03 1.06 0.10", "W 2.65 1.38 -0.33"], "nearest_slab_atoms_ang": ["Si 3.58 2.96 -1.86", "Si -0.31 -1.70 -2.01", "Ti 1.39 0.27 -2.09", "Si -1.25 0.88 -2.01", "Si 4.06 -0.42 -1.25", "Si 2.46 -2.42 -1.78", "Si -3.98 1.60 -1.66", "Ti -3.00 -1.10 -1.87", "Si 0.81 2.84 -1.62", "Si -2.18 -3.64 -1.56"]}, "heaped": {"shape": "three-dimensional", "raised_atoms": 1, "distances_between_neighbours_ang": [2.46, 2.46, 2.48, 2.49, 2.69, 2.69, 2.85, 2.85], "each_atom's_nearest_in_the_slab_ang": ["Si 2.44, Si 2.54, Ti 2.59", "Si 2.44, Si 2.54, Ti 2.59", "Si 2.43, Si 2.52, Ti 2.59", "Si 2.43, Si 2.52, Ti 2.59", "Si 3.79"], "heights_over_the_clean_slab's_highest_atom_but_H_ang": [1.85, 1.85, 1.82, 1.82, 3.35], "largest_move_of_a_slab_atom_but_H_ang": 0.4, "bader_charge_e": -0.64, "atoms'_Hirshfeld_moments_muB": [0.0, 0.0, 0.0, 0.0, 0.0], "moment_of_the_cell_muB": 0.0, "work_function_eV": 3.81, "binding_within_the_cluster_lifted_off_and_frozen_eV": 16.21, "binding_of_that_frozen_cluster_to_the_slab_eV": 16.31, "distance_to_its_periodic_image_ang": 9.2, "atoms_from_its_middle_ang": ["W -1.75 0.89 -0.29", "W 1.75 -0.89 -0.29", "W 0.78 1.80 -0.32", "W -0.78 -1.80 -0.32", "W 0.00 0.00 1.21"], "nearest_slab_atoms_ang": ["Si 0.47 -1.27 -2.33", "Si -0.47 1.27 -2.33", "Si -1.38 -3.52 -2.06", "Si 1.38 3.52 -2.06", "Si 3.26 -1.95 -2.02", "Si -3.26 1.95 -2.02", "Ti -2.19 -0.76 -2.23", "Ti 2.19 0.77 -2.23"]}, "reacted": {"shape": "three-dimensional", "distances_between_neighbours_ang": [2.42, 2.43, 2.45, 2.53, 2.62, 2.63, 3.02, 3.08, 3.15], "each_atom's_nearest_in_the_slab_ang": ["Si 2.52, Si 2.54, Ti 2.82, Ti 2.85", "Si 2.82, Ti 2.82", "Si 2.52, Si 2.52, Si 2.59, Si 2.64, Si 2.73, Ti 2.79", "Si 2.60, Si 2.61, Si 2.61, Ti 2.76, Ti 2.88, Ti 2.88", "Ti 2.56, Si 2.77"], "heights_over_the_clean_slab's_highest_atom_but_H_ang": [1.65, 1.63, -0.16, -0.16, 1.79], "slab_bonds_parted": {"Si–Si": 13, "Si–Ti": 9, "Ti–Ti": 1}, "largest_move_of_a_slab_atom_but_H_ang": 2.65, "bader_charge_e": -0.24, "atoms'_Hirshfeld_moments_muB": [0.0, 0.0, 0.0, 0.0, 0.0], "moment_of_the_cell_muB": 0.0, "work_function_eV": 4.33, "distance_to_its_periodic_image_ang": 9.1, "atoms_from_its_middle_ang": ["W 0.61 1.98 0.70", "W -1.24 -0.57 0.68", "W 0.16 -1.91 -1.11", "W -0.70 0.98 -1.11", "W 1.18 -0.48 0.84"], "nearest_slab_atoms_ang": ["Si -0.63 -4.15 -0.26", "Si -1.29 -2.08 -3.16", "Si 1.35 4.39 0.91", "Si 2.03 3.19 -1.02", "Ti 2.42 0.67 -1.08", "Si 1.52 -2.75 -3.15", "Si -0.20 2.53 -3.14", "Si -2.12 0.33 -3.20", "Si -2.72 2.35 -0.19", "Si 2.79 -1.76 -1.01", "Si -2.50 -2.51 -0.93", "Ti 0.66 -0.16 -3.22", "Ti -0.67 3.86 -0.97", "Ti -3.42 0.02 -1.01", "Ti 1.93 -4.13 -0.97"]}}, "lone_adatom": {"binding_against_the_free_atom_eV": {"r²SCAN+rVV10": 5.09, "RPBE": 4.75, "PBEsol": 6.02}, "in_r²SCAN+rVV10": {"each_atom's_nearest_in_the_slab_ang": ["Si 2.31, Si 2.31"], "heights_over_the_clean_slab's_highest_atom_but_H_ang": [1.65], "largest_move_of_a_slab_atom_but_H_ang": 0.22, "bader_charge_e": -0.9, "atoms'_Hirshfeld_moments_muB": [0.2], "moment_of_the_cell_muB": 0.2, "work_function_eV": 3.62}}, "free_atom's_unpaired_electrons": {"r²SCAN+rVV10": 6.0, "RPBE": 6.0, "PBEsol": 6.0}, "bulk_metal_cohesive_energy_eV": {"r²SCAN+rVV10": 8.35, "RPBE": 7.65, "PBEsol": 9.14}, "clean_slab_in_r²SCAN+rVV10": {"work_function_eV": 3.84}, "other_runs": "Those of the lone adatom, the clean slab and the other references are in this pair's record of two atoms, and each smaller cluster's in its own.", "notes_on_the_results": {"doubts": ["With 1, 2, 3, 4 and 5 W a reacted structure lies lower in r²SCAN+rVV10, so the intact ones that the energies use are only metastable."]}, "run_times": ["relaxations with a learned potential, and not DFT, 5 runs (101 atoms): 1 to 24 s each on one shared H100.", "search for a cluster's structures on the learned potential PET-MAD-S v1.6.0 (101 atoms): 491 s on 8 vCPUs (Intel Xeon).", "search for a cluster's structures on the learned potential PET-OMat-S v1.0.0 (101 atoms): 379 s on 8 vCPUs (Intel Xeon).", "r²SCAN+rVV10 points of a first look at a cluster, in the DFT code, 11 runs (101 atoms): 207 to 1,252 s each on 16 vCPUs (AMD EPYC, Intel Xeon, Intel Xeon 6975P-C, Intel Xeon Platinum 8375C).", "r²SCAN+rVV10 points of a first look at a cluster (first steps chosen on PET-MAD-S v1.6.0, corrected to them), in the DFT code, 8 runs (101 atoms): 196 to 413 s each on 16 vCPUs (AMD EPYC, AMD EPYC 9755, Intel Xeon, Intel Xeon 6975P-C).", "r²SCAN+rVV10 points of a first look at a cluster (first steps chosen on PET-OMat-S v1.0.0, corrected to them), in the DFT code, 5 runs (101 atoms): 217 to 515 s each on 16 vCPUs (AMD EPYC, AMD EPYC 9755, Intel Xeon, Intel Xeon Platinum 8175M).", "r²SCAN+rVV10 points that relax a cluster (first steps chosen on PET-MAD-S v1.6.0, corrected to them), in the DFT code (101 atoms): 370 s on 16 vCPUs (AMD EPYC).", "r²SCAN+rVV10 points that relax a cluster, in the DFT code (101 atoms): 1,664 s on 16 vCPUs (Intel Xeon).", "r²SCAN+rVV10 points that relax a cluster (first steps chosen on PET-OMat-S v1.0.0, corrected to them), in the DFT code (101 atoms): 148 s on 8 vCPUs (AMD EPYC).", "r²SCAN+rVV10 points that relax a cluster, in the DFT code (101 atoms): 220 s on 8 vCPUs (AMD EPYC).", "r²SCAN+rVV10 points that relax a cluster, with the search for lower states (first steps chosen on PET-MAD-S v1.6.0, corrected to them), in the DFT code (101 atoms): 534 s on 32 vCPUs (AMD EPYC).", "r²SCAN+rVV10 points that relax a cluster, with the search for lower states (first steps chosen on PET-OMat-S v1.0.0, corrected to them), in the DFT code (101 atoms): 367 s on 32 vCPUs (AMD EPYC).", "r²SCAN+rVV10 points that relax a cluster, with the search for lower states, in the DFT code (101 atoms): 656 s on 32 vCPUs (AMD EPYC).", "RPBE points that relax a cluster, with the search for lower states (first steps chosen on PET-MAD-S v1.6.0, corrected to them), in the DFT code (101 atoms): 395 s on 32 vCPUs (AMD EPYC).", "PBEsol points that relax a cluster, with the search for lower states (first steps chosen on PET-MAD-S v1.6.0, corrected to them), in the DFT code (101 atoms): 439 s on 32 vCPUs (AMD EPYC).", "r²SCAN+rVV10 single points of a cluster lifted off its slab, with the search for lower states, in the DFT code, 2 runs (5 atoms): 240 to 992 s each on 8 vCPUs (AMD EPYC, Intel Xeon).", "RPBE points that relax a cluster, with the search for lower states (first steps chosen on PET-OMat-S v1.0.0, corrected to them), in the DFT code (101 atoms): 491 s on 32 vCPUs (Intel Xeon).", "PBEsol points that relax a cluster, with the search for lower states (first steps chosen on PET-OMat-S v1.0.0, corrected to them), in the DFT code (101 atoms): 175 s on 32 vCPUs (AMD EPYC)."]}